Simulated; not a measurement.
{"series": "Local modes of v_Zr–H_i(-3) across hosts", "what_changes": "the host", "about": "These values are gathered from the members' own records, and the series may have further members that aren't given here. A pair of members is compared in the methods that have both. The methods disagree on it if two put it in opposite orders, each by more than any stated margin, and it's otherwise too close to tell if one is within that margin. Signs are counted likewise. A percentage is null where the mean size is within the margin. Agreement between methods doesn't show that they're right.", "quantities": [{"quantity": "the harmonic wavenumber of the highest local vibrational mode of the defect's light atoms and their neighbours, in cm⁻¹", "methods_and_checks": ["Plane-wave PAW DFT in VASP, by finite displacements, in cells of 64 to 224 sites. Each method relaxes the defect itself, on one fixed lattice. A mode counts as local only outside the host's phonon bands, so a defect with none may still vibrate faster than one whose mode lies in a gap between them. Another method's value is for the mode that is highest in r²SCAN, though it may not be that method's own highest. It's r²SCAN's value times their ratio, which may be from a smaller cell or fewer k-points. A small v is a vacancy. For modes of H, r²SCAN passed a check against 43 measured lines, mostly stretches, in Si, Ge, III–V and II–VI compounds and oxides. Taking the anharmonic fundamental where one is given, it was 3.3% off on average and 12% at worst, and its changes between defects in one host were 15% off, with the right sign in all 61 that were over 3%. Ten of those stretches have only a harmonic value, which was 5% too high on average. With the same anharmonic shifts, HSE06 was about 4% off (mostly too high), PBEsol 6% (mostly too low) and RPBE 3%."], "members": [{"member": "Hf₀.₅Zr₀.₅O₂ in hafnia's polar orthorhombic form, with Hf and Zr in alternate (001) planes", "note": "In r²SCAN it lies 374% above the host's phonon bands. The light atom with the largest share is H (94%), which is nearest to O at 0.97 Å.", "r²SCAN": 3713.0, "HSE06": 3787.0, "PBEsol": 3588.0, "RPBE": 3663.0}, {"member": "monoclinic ZrO₂", "note": "In r²SCAN it lies 316% above the host's phonon bands. The light atom with the largest share is H (94%), which is nearest to O at 0.98 Å. Its form may be metastable in r²SCAN.", "r²SCAN": 3353.0, "HSE06": 3486.0, "PBEsol": 3029.0, "RPBE": 3182.0}, {"member": "zircon, ZrSiO₄", "note": "In r²SCAN it lies 224% above the host's phonon bands. The light atom with the largest share is H (94%), which is nearest to O at 0.98 Å.", "r²SCAN": 3573.0, "HSE06": 3642.0, "PBEsol": 3339.0, "RPBE": 3472.0}], "agreement": {"margin": 10.0, "all methods": {"on_each_member's_sign": {"agree": 3, "disagree": 0}, "on_each_pair's_order": {"agree": 3, "disagree": 0}}, "HSE06 against r²SCAN": {"on_each_member's_sign": {"agree": 3, "disagree": 0}, "on_each_pair's_order": {"agree": 3, "disagree": 0}, "mean_difference": 92.0, "mean_absolute_difference_as_percent_of_the_mean_size": 2.6, "mean_absolute_difference_in_changes_between_members_as_percent_of_their_mean_size": 17.8}, "PBEsol against r²SCAN": {"on_each_member's_sign": {"agree": 3, "disagree": 0}, "on_each_pair's_order": {"agree": 3, "disagree": 0}, "mean_difference": -228.0, "mean_absolute_difference_as_percent_of_the_mean_size": 6.4, "mean_absolute_difference_in_changes_between_members_as_percent_of_their_mean_size": 55.3}, "RPBE against r²SCAN": {"on_each_member's_sign": {"agree": 3, "disagree": 0}, "on_each_pair's_order": {"agree": 3, "disagree": 0}, "mean_difference": -107.0, "mean_absolute_difference_as_percent_of_the_mean_size": 3.0, "mean_absolute_difference_in_changes_between_members_as_percent_of_their_mean_size": 33.6}}}]}